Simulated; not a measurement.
{"subject": "Segregation of Au to the Σ19 (116)[1-10] symmetric tilt boundary of Mo (bcc)", "series": ["Guests at the Σ19 (116)[1-10] symmetric tilt boundary of Mo (bcc), in which the guest changes", "Au at the grain boundaries of Mo (bcc), in which the boundary changes", "Au at the Σ19 (116)[1-10] symmetric tilt boundary of bcc metals, in which the host changes"], "method": "Plane-wave PAW r²SCAN, at a cutoff of 450 eV, with no spin–orbit coupling, zero-point energy or entropy. The periodic cell has 108 sites and one guest for every 0.61 nm² of the boundary, 8.2 Å from its images. Its size is fixed, and its second boundary, whose atoms are held, is 14.1 Å away. The learned potential PET-MAD proposed forms at the boundary from 30 starts. r²SCAN relaxed 6 of those forms, mostly the likeliest to be lowest. The perfect crystal, in a cell of 128 sites, was searched likewise. The starts had the guest both on sites and in holes, and an atom that it replaces goes to the perfect crystal. A guest beside a vacancy wasn't tried, and a large one may lie lower there. Relaxations ran to 0.015 eV/Å, looser than the program's default, on 6 k-points with a Gaussian smearing of 0.25 eV. Each energy is a single point on 32 k-points, at a smearing of 0.15 eV, with a search for lower electronic states, extrapolated to no smearing. In those the program solves a few k-points and interpolates to the rest, which isn't its default, and the search's trials take a coarser mesh. The other cells' meshes are about as dense. The other methods are such single points on r²SCAN's lowest structures, scaled to their own volume of Mo: PBEsol (330 eV, lengths × 0.9932) and RPBE (330 eV, lengths × 1.008). Neighbours are an element's atoms up to 1.25 times as far as its nearest. A segregation energy is a form's energy less that of the guest's lowest form in the perfect crystal, so a negative one means that the boundary binds it. Whether the guest would dissolve or precipitate isn't tested.", "known_errors": "In our tests on 14 cases in metals, twice the area moved the lowest segregation energy by 0.04 eV on average (6% of the mean size, and at most 0.20 eV), and the change in the work of separation by 0.05 eV on average (5% of the mean size, and at most 0.39 eV). Harder searches on other potentials found a form over 0.05 eV lower, in the bulk or at the boundary, in none of 40 random cases, and on the faces in 1 of 40.", "lab_check": "This sort missed its lab check, of segregation energies in metals. Differences between guests' enthalpies in one metal were off by 0.43 eV, or 139% of their measured size. The median of three of our higher-energy boundaries stood for a polycrystal. Ours is the lowest site's energy at 0 K, while a measurement is made hot, and averages over many sites.", "clean_boundary": {"method": "r²SCAN", "crystal": "bcc", "sigma": 19, "disorientation_deg": 26.53, "energy_J_m2": 2.155, "excess_volume_A": 0.3, "work_of_separation_J_m2": 4.65, "roomiest_hole_radius_A": 2.23, "roomiest_hole_radius_in_the_bulk_A": 1.76, "repeat_in_coincidence_cells": 1, "found_by": "A search of 2,052 trials on interatomic potentials, ranked by the learned PET-MAD, varied the grains' slide, the boundary's number of atoms and its repeat, at the crystal's composition. r²SCAN relaxed the lowest candidates, and this is the lowest of those that ended soundly, or the simplest that ties with it. Another form lies within 3% of its energy."}, "in_the_perfect_crystal": [{"form": "in place of Mo", "r²SCAN": {"site_without_the_guest": {"neighbours": "14 Mo at a mean 2.91 Å", "Voronoi_volume_A3": 15.6}, "guest_to_neighbours_A": {"Mo": [2.8, 2.8, 2.8, 2.8, 2.8, 2.8, 2.8, 2.8, 3.11, 3.11, 3.11, 3.11, 3.11, 3.11]}, "guest_Voronoi_volume_A3": 16.3, "largest_move_of_the_host_A": 0.07, "guest_Bader_charge_e": -1.15}}], "at_the_boundary": [{"form": "in place of Mo, 1.6 Å from the plane", "such_places_per_nm2": 3.27, "r²SCAN": {"site_without_the_guest": {"neighbours": "11 Mo at a mean 2.92 Å", "Voronoi_volume_A3": 18.3}, "guest_to_neighbours_A": {"Mo": [2.74, 2.8, 2.83, 2.94, 2.94, 2.95, 2.96, 3.04, 3.25, 3.26, 3.26, 3.27]}, "guest_Voronoi_volume_A3": 19.6, "largest_move_of_the_host_A": 0.21, "guest_Bader_charge_e": -0.97, "segregation_energy_eV": -1.36}}, {"form": "in place of Mo, 1.0 Å from the plane (the roomiest site)", "such_places_per_nm2": 3.27, "r²SCAN": {"site_without_the_guest": {"neighbours": "11 Mo at a mean 2.99 Å", "Voronoi_volume_A3": 19.6}, "guest_off_that_site_A": 0.44, "guest_to_neighbours_A": {"Mo": [2.76, 2.82, 2.83, 2.97, 2.97, 3.06, 3.06, 3.14, 3.14, 3.32]}, "guest_Voronoi_volume_A3": 20.3, "largest_move_of_the_host_A": 0.1, "guest_Bader_charge_e": -0.88, "segregation_energy_eV": -1.34}}, {"form": "interstitial, 0.5 Å from the plane", "such_places_per_nm2": 6.54, "r²SCAN": {"nearest_site_of_the_clean_cell_A": 1.41, "guest_to_neighbours_A": {"Mo": [2.52, 2.61, 2.61, 2.62, 2.71, 2.74, 2.75]}, "guest_Voronoi_volume_A3": 16.7, "largest_move_of_the_host_A": 1.32, "guest_Bader_charge_e": -1.16, "segregation_energy_eV": -1.2}}, {"form": "in place of Mo, 0.5 Å from the plane (the tightest site)", "such_places_per_nm2": 3.27, "r²SCAN": {"site_without_the_guest": {"neighbours": "11 Mo at a mean 2.75 Å", "Voronoi_volume_A3": 14.7}, "guest_to_neighbours_A": {"Mo": [2.65, 2.68, 2.68, 2.68, 2.69, 2.69, 2.72, 2.79, 2.8, 3.11, 3.11]}, "guest_Voronoi_volume_A3": 15.4, "largest_move_of_the_host_A": 0.19, "guest_Bader_charge_e": -1.32, "segregation_energy_eV": -1.03}}, {"form": "in place of Mo, 3.1 Å from the plane", "such_places_per_nm2": 3.27, "r²SCAN": {"site_without_the_guest": {"neighbours": "13 Mo at a mean 2.89 Å", "Voronoi_volume_A3": 15.9}, "guest_to_neighbours_A": {"Mo": [2.73, 2.76, 2.86, 2.91, 2.91, 2.93, 2.94, 2.94, 3.16, 3.16, 3.34, 3.35]}, "guest_Voronoi_volume_A3": 19.1, "largest_move_of_the_host_A": 1.13, "guest_Bader_charge_e": -1.04, "segregation_energy_eV": -1.0}}, {"form": "in place of Mo, 0.9 Å from the plane", "such_places_per_nm2": 3.27, "r²SCAN": {"site_without_the_guest": {"neighbours": "11 Mo at a mean 2.79 Å", "Voronoi_volume_A3": 15.7}, "guest_to_neighbours_A": {"Mo": [2.65, 2.67, 2.67, 2.69, 2.7, 2.7, 2.77, 2.82, 2.83, 3.16, 3.16]}, "guest_Voronoi_volume_A3": 16.0, "largest_move_of_the_host_A": 0.17, "guest_Bader_charge_e": -1.28, "segregation_energy_eV": -0.97}}], "lowest_form": {"segregation_energy_eV": {"r²SCAN": -1.36, "PBEsol": -1.29, "RPBE": -1.3}, "agreement": "The methods agree on the sign. In r²SCAN, PBEsol and RPBE the boundary binds the guest. They span 0.07 eV, or 5% of the largest."}, "cohesion": {"method": "The cell is parted at the weakest cut that was found for the clean boundary (others may be as weak) by 13 Å of vacuum, with a dipole correction, and relaxed. The change in the work of separation is the guest's energy on the faces less that in its lowest form at the boundary (Rice and Wang's measure), so a positive one strengthens it and a negative one embrittles it. This is ideal brittle parting, with no plasticity, and it matters only as far as the guest gathers there. r²SCAN relaxed 4 of the potential's forms on the faces. Some places that would also draw an added Mo atom out of the perfect crystal aren't counted for an added guest.", "lab_check": "This sort passed its lab check, of the sign of a guest's effect on cohesion in metals. Most of those measurements are loose, and the size of the change is unchecked.", "with_the_guest_in_its_lowest_form_on_or_just_under_either_face": {"form": "in place of Mo, 0.2 Å beneath the outermost plane of a face", "r²SCAN": {"site_without_the_guest": {"neighbours": "5 Mo at a mean 2.67 Å"}, "guest_to_neighbours_A": {"Mo": [2.76, 2.79, 2.79, 2.84, 3.12, 3.12, 3.19, 3.19, 3.24]}, "largest_move_of_the_host_A": 0.1, "guest_Bader_charge_e": -0.91, "change_in_work_function_eV": 0.14, "segregation_energy_eV": -2.66}, "change_in_work_of_separation_eV_per_guest": {"r²SCAN": -1.3, "PBEsol": -1.25, "RPBE": -1.3}, "at_this_coverage": {"r²SCAN": {"J_m2": -0.34, "percent_of_the_clean_work": -7.3}}, "agreement": "The methods agree on the sign. In r²SCAN, PBEsol and RPBE it lowers the work of separation of the boundary. They span 0.05 eV, or 4% of the largest."}, "with_the_guest_left_where_that_cut_finds_it": {"form": "in place of Mo, 0.7 Å beneath the outermost plane of a face, though open to the vacuum", "r²SCAN": {"site_without_the_guest": {"neighbours": "8 Mo at a mean 2.81 Å"}, "guest_to_neighbours_A": {"Mo": [2.81, 2.82, 2.83, 2.86, 2.89, 3.11, 3.12, 3.2, 3.21, 3.26]}, "largest_move_of_the_host_A": 0.4, "guest_Bader_charge_e": -0.99, "change_in_work_function_eV": 0.13, "segregation_energy_eV": -2.06}, "change_in_work_of_separation_eV_per_guest": {"r²SCAN": -0.7, "PBEsol": -0.67, "RPBE": -0.71}, "at_this_coverage": {"r²SCAN": {"J_m2": -0.18, "percent_of_the_clean_work": -3.9}}, "agreement": "The methods agree on the sign. In r²SCAN, PBEsol and RPBE it lowers the work of this parting, which isn't the easiest. They span 0.04 eV, or 6% of the largest."}}, "structure": {"about": "The lowest form at the boundary, relaxed in r²SCAN, in Å, from the guest outwards. The boundary is normal to z.", "cell": [[4.456, 6.867, 0.0], [-4.456, 6.867, 0.0], [0.0, 0.0, 28.196]], "atoms": "Au 0.00 0.00 0.00; Mo 0.00 -2.71 0.40; Mo 0.00 2.01 1.95; Mo 0.00 2.48 -1.38; Mo 2.24 0.33 -1.88; Mo -2.24 0.33 -1.88; Mo 2.17 1.98 0.27; Mo -2.18 1.98 0.27; Mo 0.00 -1.81 -2.44; Mo 2.23 -2.16 -0.96; Mo -2.24 -2.16 -0.96; Mo 2.22 -0.18 2.39; Mo -2.23 -0.18 2.39; Mo 0.00 0.69 -3.41; Mo 2.21 -2.76 1.79; Mo 0.00 -2.37 3.18; Mo -2.22 -2.76 1.79; Mo 0.00 0.14 3.99; Mo 0.00 4.32 0.43; Mo 2.23 2.85 -2.89; Mo -2.23 2.85 -2.89; Mo 0.00 -4.45 -1.36; Mo 2.23 2.24 3.53; Mo -2.23 2.24 3.53; Mo 2.22 -1.48 -3.95; Mo -2.23 -1.48 -3.95; Mo 0.00 -4.94 1.83; Mo 0.00 3.23 -4.44; Mo 2.22 1.05 -4.94; Mo 0.00 4.51 3.18; Mo -2.23 1.05 -4.94; Mo 2.22 -2.01 4.64; Mo -2.22 -2.01 4.64; Mo 0.00 -1.12 -5.47; Mo 0.00 5.04 -2.45; Mo 0.00 2.65 5.08; Mo 0.00 -3.66 -4.43; Mo 2.22 0.49 5.56; Mo -2.23 0.49 5.56; Mo 0.00 -1.68 6.13; Mo 0.00 -4.23 5.05; Mo 0.00 1.41 -6.46; Mo 0.00 6.83 -0.28; Mo 0.00 -6.19 -3.41; Mo 0.00 0.84 7.10; Mo 2.23 -3.28 -5.97; Mo -2.23 -3.28 -5.97; Mo 2.22 -0.74 -7.02; Mo -2.23 -0.74 -7.02; Mo 2.23 3.01 6.61; Mo -2.23 3.01 6.61; Mo 0.00 -6.74 3.97; Mo 0.00 5.76 -5.47; Mo 0.00 5.20 6.13; Mo 0.00 -2.91 -7.50; Mo 2.23 -1.32 7.64; Mo -2.23 -1.32 7.64; Mo 0.00 -5.46 -6.46; Mo 2.23 1.77 -7.98; Mo -2.23 1.77 -7.98; Mo 0.00 3.96 -7.50; Mo 0.00 -0.38 -8.55; Mo 0.00 3.37 8.15; Mo 0.00 -3.49 8.14; Mo 2.23 1.20 8.63; Mo -2.23 1.20 8.63; Mo 0.00 -0.96 9.18; Mo 0.00 -6.03 7.09; Mo 2.23 -2.53 -9.04; Mo -2.23 -2.53 -9.04; Mo 0.00 2.12 -9.46; Mo 0.00 1.56 10.17; Mo 2.23 -0.02 -10.14; Mo -2.23 -0.02 -10.14; Mo 2.23 -3.13 9.67; Mo -2.23 -3.13 9.67; Mo 0.00 -4.74 -9.46; Mo 0.00 6.49 -8.55; Mo 0.00 -2.12 -10.58; Mo 0.00 5.91 9.18; Mo 2.23 -0.61 10.70; Mo -2.23 -0.61 10.70; Mo 2.23 2.49 -10.90; Mo -2.23 2.49 -10.90; Mo 0.00 -5.31 10.17; Mo 0.00 -2.77 11.22; Mo 0.00 4.74 -10.58; Mo 0.00 0.29 -11.75; Mo 0.00 4.10 11.22; Mo 2.23 1.89 11.65; Mo -2.23 1.89 11.65; Mo 0.00 -0.25 12.27; Mo 2.23 -1.84 -12.27; Mo -2.23 -1.84 -12.27; Mo 0.00 2.85 -12.29; Mo 0.00 -4.01 -12.29; Mo 2.23 -2.39 12.75; Mo -2.23 -2.39 12.75; Mo 0.00 2.23 13.15; Mo 0.00 -6.58 -11.75; Mo 0.00 6.61 12.27; Mo 0.00 -4.63 13.15; Mo 0.00 -1.98 -13.84; Mo 2.23 0.07 13.82; Mo -2.23 0.07 13.82; Mo 2.23 2.59 -13.67; Mo -2.23 2.59 -13.67; Mo 0.00 4.89 -13.84"}, "run_times": ["relaxations with the learned potential PET-MAD, which propose the guest's sites, 3 runs (108 to 128 atoms): 70 to 133 s each on 16 vCPUs (Intel Xeon).", "r²SCAN relaxation, 20 runs (108 to 129 atoms): 177 to 2,407 s each on 8 vCPUs (AMD EPYC, AMD EPYC 9755, Intel Xeon).", "r²SCAN single point, with a search for lower electronic states, in the DFT code, 12 runs (108 to 128 atoms): 340 to 1,273 s each on 16 vCPUs (AMD EPYC, AMD EPYC 9755, Intel Xeon, Intel Xeon 6975P-C).", "PBEsol stresses of the perfect crystal, for its lattice, in the DFT code (1 atoms): 5 s on 16 vCPUs (AMD EPYC).", "PBEsol single point, with a search for lower electronic states, in the DFT code, 3 runs (108 to 128 atoms): 27 to 36 s each on one H100.", "PBEsol single point, with a search for lower electronic states, in the DFT code, 2 runs (108 to 128 atoms): 21 s each on one H200.", "RPBE stresses of the perfect crystal, for its lattice, in the DFT code (1 atoms): 4 s on 16 vCPUs (AMD EPYC).", "RPBE single point, with a search for lower electronic states, in the DFT code, 4 runs (108 to 128 atoms): 17 to 26 s each on one H100.", "PBEsol single point, with a search for lower electronic states, in the DFT code, 2 runs (108 atoms): 432 to 1,141 s each on 8 vCPUs (AMD EPYC, Intel Xeon).", "RPBE single point, with a search for lower electronic states, in the DFT code, 2 runs (108 atoms): 703 to 1,652 s each on 8 vCPUs (Intel Xeon).", "r²SCAN single point, with a search for lower electronic states, in the DFT code (108 atoms): 53 s on one H200.", "RPBE single point, with a search for lower electronic states, in the DFT code (108 atoms): 23 s on one H200."]}